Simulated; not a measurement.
{"formula": "Ir2Al5", "space_group": "P6_3/mmc", "property": "Bader charges", "method": {"name": "r²SCAN, with Bader's analysis of the density", "program": "our DFT code", "known_error": "In our tests on over 100 crystals, our DFT code's and VASP's mean charges of an element differed by 0.01 e in the median, and by about 0.3 e at most, in perchlorates, where our DFT code's match a calculation with all the electrons."}, "notes": ["Sites are numbered by element in the order of the structure's list, and are given only where an element's atoms differ by 0.05 e or more.", "A Bader charge is not an oxidation state: in a salt it's usually smaller, and in an alloy it also counts how the atoms share the space.", "Our own script averages the atoms' charges, and gives any maximum of the density on a bond between two like atoms of a non-metal or metalloid to those atoms.", "Electrons between the atoms, as in an electride, count as an atom's unless the density has a maximum there.", "The values leave out spin–orbit coupling."], "values": {"mean_charges_e": {"Ir": -4.87, "Al": 1.95}, "charges_of_unlike_sites_e": {"Ir1": -5.39, "Ir2": -4.7, "Al1": 2.07, "Al2": 1.92, "Al3": 1.94}, "mean_basin_volumes_Å3": {"Ir": 37.2, "Al": 6.7}}, "structure": {"cell": {"a": 7.978, "c": 7.836}, "sites": [["Ir", "2c", "1/3", "2/3", 0.25], ["Ir", "6h", 0.8683, 0.7366, 0.25], ["Al", "2a", 0, 0, 0], ["Al", "6h", 0.5252, 0.0504, 0.25], ["Al", "12k", 0.1891, 0.3782, 0.0636]], "relaxed_in": "r²SCAN", "starting_structure": "a guess, made by putting other elements into another crystal's structure, and relaxing or resizing it with learned potentials"}, "ground_state": {"method": "r²SCAN", "program": "our DFT code", "energy_above_hull_meV_per_atom": 0, "magnetic_order": "none"}, "run_times": {"this_property": ["Our DFT code, r²SCAN single point with Bader charges (28 atoms, 7×7×7 k-mesh): 33 s on 16 vCPUs (AMD EPYC)."]}}